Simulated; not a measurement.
{"series": "Clusters of 3 atoms on monolayer WS₂", "what_changes": "the metal", "about": "These values are gathered from the members' own records, and the series may have further members that aren't given here. A pair of members is compared in the methods that have both. The methods disagree on it if two put it in opposite orders, each by more than any stated margin, and it's otherwise too close to tell if one is within that margin. Signs are counted likewise. A percentage is null where the mean size is within the margin. Agreement between methods doesn't show that they're right.", "quantities": [{"quantity": "heaped less flat, for the whole cluster (positive if flat is lower), in eV", "methods_and_checks": ["Slab DFT in our DFT code, on the lowest flat and heaped clusters that a search with learned potentials and DFT found. Each semilocal method relaxed those, and any hybrid's or VASP's values are single points. A positive binding is a gain. One that breaks or much stretches a bond of the slab counts as reacted, and is used only where no other was found, or where most clusters react. A cluster is heaped if an atom sits on top of others, or stands over 1.2 Å above one and clearly further from the slab, so an upright one counts. Any other is called flat, and can be tilted, puckered or even three-dimensional. Either may be a saddle. This method missed our own marks against measurements. In r²SCAN+rVV10, dimers' binding on metals had a median error of 47% (0.09 eV; always guessing the measured median gives 34%), too strong in 6 of 14, with the right sign in 10 of 11 changes over 0.1 eV. Lone atoms' binding, nearly all on metals, had a median error of 26% (0.53 eV; always guessing the measured median gives 15%), too strong in 21 of 26, with the right sign in 48 of 62 changes over 0.1 eV. Whether the flat cluster of six is the lower gave the observed wetting in 50 of 59 pairs, and wrongly said 'wets' in 9 and 'does not wet' in 0, while guessing that metals alone are wetted gets 50. No nitride, silica or passivated face was among these. The search can miss a form's lowest cluster, and the slab, its mesh or a sheet's cell can be too small. A search of twice the effort from another seed, on 25 random pairs whose surface mostly stays intact, ended over 0.1 eV lower for 8 of 129 structures and as much higher for 1 (by at most 1.2 eV, or 11% of that one's binding against free atoms). It found 6 forms that the first hadn't, and missed 3. With a denser mesh (and a metal one layer thicker) or a wider sheet, the binding per atom of 12 clusters of four against free atoms moved by at most 0.09 eV (2%). Heaped less flat moved by at most 0.11 eV (10% of its mean size), but for one case whose new search missed the lowest heap, by 2.0 eV."], "members": [{"member": "Ag", "r²SCAN+rVV10": -0.25, "PBEsol": -0.35, "rev-vdW-DF2": -0.28}, {"member": "Al", "note": "Its own record lists doubts.", "r²SCAN+rVV10": 0.21, "PBEsol": 0.2, "rev-vdW-DF2": 0.28}, {"member": "Bi", "note": "Its own record lists doubts.", "r²SCAN+rVV10": 0.2, "PBEsol": 0.18, "rev-vdW-DF2": 0.24}, {"member": "Co", "note": "A reacted structure lies 2.0 eV lower in r²SCAN+rVV10. Its own record lists doubts.", "r²SCAN+rVV10": 0.08, "PBEsol": 0.78, "rev-vdW-DF2": 0.32}, {"member": "Cu", "note": "Its own record lists doubts.", "r²SCAN+rVV10": -0.15, "PBEsol": -0.26, "rev-vdW-DF2": -0.16}, {"member": "Fe", "note": "Its flat form's atoms differ in height by 1.1 Å, so that form isn't a level layer. A reacted structure lies 2.9 eV lower in r²SCAN+rVV10. Its own record lists doubts.", "r²SCAN+rVV10": 0.06, "PBEsol": 0.34, "rev-vdW-DF2": 0.02}, {"member": "Ir", "note": "Its own record lists doubts.", "r²SCAN+rVV10": -0.5, "PBEsol": -0.95, "rev-vdW-DF2": -0.57}, {"member": "Mn", "note": "In PBEsol and rev-vdW-DF2 its lone adatom is another, from a wider search. Its own record lists doubts.", "r²SCAN+rVV10": 0.64, "PBEsol": -0.52, "rev-vdW-DF2": -0.49}, {"member": "Mo", "note": "Its flat form's atoms differ in height by 1.0 Å, so that form isn't a level layer. In rev-vdW-DF2 its lone adatom is another, from a wider search. Its own record lists doubts.", "r²SCAN+rVV10": -0.02, "PBEsol": 0.1, "rev-vdW-DF2": -0.04}, {"member": "Nb", "note": "Its own record lists doubts.", "r²SCAN+rVV10": 1.45}, {"member": "Ni", "note": "Its own record lists doubts.", "r²SCAN+rVV10": 0.88, "PBEsol": 1.44, "rev-vdW-DF2": 1.02}, {"member": "Pt", "note": "Its own record lists doubts.", "r²SCAN+rVV10": -0.67, "PBEsol": -0.71, "rev-vdW-DF2": -0.76}, {"member": "Re", "note": "A reacted structure lies 0.5 eV lower in r²SCAN+rVV10. Its own record lists doubts.", "r²SCAN+rVV10": -1.1, "PBEsol": -1.66, "rev-vdW-DF2": -1.27}, {"member": "Rh", "r²SCAN+rVV10": 0.42, "PBEsol": 0.8, "rev-vdW-DF2": 0.41}, {"member": "Ru", "note": "Its own record lists doubts.", "r²SCAN+rVV10": 0.07, "PBEsol": 0.78, "rev-vdW-DF2": 0.38}, {"member": "Sn", "note": "Its own record lists doubts.", "r²SCAN+rVV10": 0.32, "PBEsol": 0.18, "rev-vdW-DF2": 0.18}, {"member": "Ta", "note": "A reacted structure lies 4.0 eV lower in r²SCAN+rVV10. Its own record lists doubts.", "r²SCAN+rVV10": 1.4, "PBEsol": 1.44, "rev-vdW-DF2": 1.07}, {"member": "Ti", "note": "A reacted structure lies 2.6 eV lower in r²SCAN+rVV10. Its own record lists doubts.", "r²SCAN+rVV10": 2.83, "rev-vdW-DF2": 2.95}, {"member": "W", "note": "Its flat form's atoms differ in height by 1.0 Å, so that form isn't a level layer. A reacted structure lies 1.5 eV lower in r²SCAN+rVV10. Its own record lists doubts.", "r²SCAN+rVV10": 0.08, "PBEsol": 0.07, "rev-vdW-DF2": -0.02}, {"member": "Zn", "note": "Its heaped form is an upright chain, and not a compact mound. Its own record lists doubts.", "r²SCAN+rVV10": 0.76, "PBEsol": 0.65, "rev-vdW-DF2": 0.28}], "agreement": {"margin": 0.05, "all methods": {"on_each_member's_sign": {"agree": 15, "disagree": 1, "too_close_to_tell": 3}, "on_each_pair's_order": {"agree": 132, "disagree": 26, "too_close_to_tell": 13}}, "rev-vdW-DF2 against r²SCAN+rVV10": {"on_each_member's_sign": {"agree": 15, "disagree": 1, "too_close_to_tell": 3}, "on_each_pair's_order": {"agree": 137, "disagree": 20, "too_close_to_tell": 14}, "mean_difference": -0.0895, "mean_absolute_difference_as_percent_of_the_mean_size": 33.3, "mean_absolute_difference_in_changes_between_members_as_percent_of_their_mean_size": 34.5}, "PBEsol against r²SCAN+rVV10": {"on_each_member's_sign": {"agree": 16, "disagree": 1, "too_close_to_tell": 1}, "on_each_pair's_order": {"agree": 116, "disagree": 24, "too_close_to_tell": 13}, "mean_difference": 0.00444, "mean_absolute_difference_as_percent_of_the_mean_size": 70.4, "mean_absolute_difference_in_changes_between_members_as_percent_of_their_mean_size": 75.0}}}, {"quantity": "binding per atom, against lone adatoms, in eV", "methods_and_checks": ["Slab DFT in our DFT code, on the lowest flat and heaped clusters that a search with learned potentials and DFT found. Each semilocal method relaxed those, and any hybrid's or VASP's values are single points. A positive binding is a gain. One that breaks or much stretches a bond of the slab counts as reacted, and is used only where no other was found, or where most clusters react. A cluster is heaped if an atom sits on top of others, or stands over 1.2 Å above one and clearly further from the slab, so an upright one counts. Any other is called flat, and can be tilted, puckered or even three-dimensional. Either may be a saddle. This method missed our own marks against measurements. In r²SCAN+rVV10, dimers' binding on metals had a median error of 47% (0.09 eV; always guessing the measured median gives 34%), too strong in 6 of 14, with the right sign in 10 of 11 changes over 0.1 eV. Lone atoms' binding, nearly all on metals, had a median error of 26% (0.53 eV; always guessing the measured median gives 15%), too strong in 21 of 26, with the right sign in 48 of 62 changes over 0.1 eV. Whether the flat cluster of six is the lower gave the observed wetting in 50 of 59 pairs, and wrongly said 'wets' in 9 and 'does not wet' in 0, while guessing that metals alone are wetted gets 50. No nitride, silica or passivated face was among these. The search can miss a form's lowest cluster, and the slab, its mesh or a sheet's cell can be too small. A search of twice the effort from another seed, on 25 random pairs whose surface mostly stays intact, ended over 0.1 eV lower for 8 of 129 structures and as much higher for 1 (by at most 1.2 eV, or 11% of that one's binding against free atoms). It found 6 forms that the first hadn't, and missed 3. With a denser mesh (and a metal one layer thicker) or a wider sheet, the binding per atom of 12 clusters of four against free atoms moved by at most 0.09 eV (2%). Heaped less flat moved by at most 0.11 eV (10% of its mean size), but for one case whose new search missed the lowest heap, by 2.0 eV."], "members": [{"member": "Ag", "r²SCAN+rVV10": 0.78, "PBEsol": 0.8, "rev-vdW-DF2": 0.74}, {"member": "Al", "note": "Its own record lists doubts.", "r²SCAN+rVV10": 0.68, "PBEsol": 0.56, "rev-vdW-DF2": 0.51}, {"member": "Au", "r²SCAN+rVV10": 1.06, "PBEsol": 1.13, "rev-vdW-DF2": 1.0}, {"member": "Bi", "note": "Its own record lists doubts.", "r²SCAN+rVV10": 1.41, "PBEsol": 1.75, "rev-vdW-DF2": 1.64}, {"member": "Co", "note": "A reacted structure lies 2.0 eV lower in r²SCAN+rVV10. Its own record lists doubts.", "r²SCAN+rVV10": 0.42, "PBEsol": 0.55, "rev-vdW-DF2": 0.49}, {"member": "Cu", "note": "Its own record lists doubts.", "r²SCAN+rVV10": 0.66, "PBEsol": 0.62, "rev-vdW-DF2": 0.71}, {"member": "Fe", "note": "Its flat form's atoms differ in height by 1.1 Å, so that form isn't a level layer. A reacted structure lies 2.9 eV lower in r²SCAN+rVV10. Its own record lists doubts.", "r²SCAN+rVV10": 0.59, "PBEsol": 0.57, "rev-vdW-DF2": 0.61}, {"member": "Ir", "note": "Its own record lists doubts.", "r²SCAN+rVV10": 1.17, "PBEsol": 1.08, "rev-vdW-DF2": 1.15}, {"member": "Mn", "note": "In PBEsol and rev-vdW-DF2 its lone adatom is another, from a wider search. Its own record lists doubts.", "r²SCAN+rVV10": 0.75, "PBEsol": 0.79, "rev-vdW-DF2": 0.84}, {"member": "Mo", "note": "Its flat form's atoms differ in height by 1.0 Å, so that form isn't a level layer. In rev-vdW-DF2 its lone adatom is another, from a wider search. Its own record lists doubts.", "r²SCAN+rVV10": 1.49}, {"member": "Nb", "note": "Its own record lists doubts.", "r²SCAN+rVV10": 1.7, "PBEsol": 2.11}, {"member": "Ni", "note": "Its own record lists doubts.", "r²SCAN+rVV10": 0.11, "PBEsol": 0.12, "rev-vdW-DF2": 0.1}, {"member": "Pt", "note": "Its own record lists doubts.", "r²SCAN+rVV10": 0.8, "PBEsol": 0.56, "rev-vdW-DF2": 0.76}, {"member": "Re", "note": "A reacted structure lies 0.5 eV lower in r²SCAN+rVV10. Its own record lists doubts.", "r²SCAN+rVV10": 2.43, "PBEsol": 2.51, "rev-vdW-DF2": 2.56}, {"member": "Rh", "r²SCAN+rVV10": 0.55, "PBEsol": 0.61, "rev-vdW-DF2": 0.56}, {"member": "Ru", "note": "Its own record lists doubts.", "r²SCAN+rVV10": 0.81, "PBEsol": 1.12, "rev-vdW-DF2": 1.04}, {"member": "Sb", "note": "Its own record lists doubts.", "r²SCAN+rVV10": 1.69, "PBEsol": 1.96, "rev-vdW-DF2": 1.81}, {"member": "Sn", "note": "Its own record lists doubts.", "r²SCAN+rVV10": 1.18, "PBEsol": 1.34, "rev-vdW-DF2": 1.2}, {"member": "Ta", "note": "A reacted structure lies 4.0 eV lower in r²SCAN+rVV10. Its own record lists doubts.", "r²SCAN+rVV10": 2.36}, {"member": "Ti", "note": "A reacted structure lies 2.6 eV lower in r²SCAN+rVV10. Its own record lists doubts.", "r²SCAN+rVV10": 1.28}, {"member": "W", "note": "Its flat form's atoms differ in height by 1.0 Å, so that form isn't a level layer. A reacted structure lies 1.5 eV lower in r²SCAN+rVV10. Its own record lists doubts.", "r²SCAN+rVV10": 2.25}, {"member": "Zn", "note": "Its heaped form is an upright chain, and not a compact mound. Its own record lists doubts.", "r²SCAN+rVV10": 0.26, "PBEsol": 0.29, "rev-vdW-DF2": 0.12}]}, {"quantity": "energy per atom over the bulk metal, in eV", "methods_and_checks": ["Slab DFT in our DFT code, on the lowest flat and heaped clusters that a search with learned potentials and DFT found. Each semilocal method relaxed those, and any hybrid's or VASP's values are single points. A positive binding is a gain. One that breaks or much stretches a bond of the slab counts as reacted, and is used only where no other was found, or where most clusters react. A cluster is heaped if an atom sits on top of others, or stands over 1.2 Å above one and clearly further from the slab, so an upright one counts. Any other is called flat, and can be tilted, puckered or even three-dimensional. Either may be a saddle. This method missed our own marks against measurements. In r²SCAN+rVV10, dimers' binding on metals had a median error of 47% (0.09 eV; always guessing the measured median gives 34%), too strong in 6 of 14, with the right sign in 10 of 11 changes over 0.1 eV. Lone atoms' binding, nearly all on metals, had a median error of 26% (0.53 eV; always guessing the measured median gives 15%), too strong in 21 of 26, with the right sign in 48 of 62 changes over 0.1 eV. Whether the flat cluster of six is the lower gave the observed wetting in 50 of 59 pairs, and wrongly said 'wets' in 9 and 'does not wet' in 0, while guessing that metals alone are wetted gets 50. No nitride, silica or passivated face was among these. The search can miss a form's lowest cluster, and the slab, its mesh or a sheet's cell can be too small. A search of twice the effort from another seed, on 25 random pairs whose surface mostly stays intact, ended over 0.1 eV lower for 8 of 129 structures and as much higher for 1 (by at most 1.2 eV, or 11% of that one's binding against free atoms). It found 6 forms that the first hadn't, and missed 3. With a denser mesh (and a metal one layer thicker) or a wider sheet, the binding per atom of 12 clusters of four against free atoms moved by at most 0.09 eV (2%). Heaped less flat moved by at most 0.11 eV (10% of its mean size), but for one case whose new search missed the lowest heap, by 2.0 eV."], "members": [{"member": "Ag", "r²SCAN+rVV10": 1.69, "PBEsol": 1.62, "rev-vdW-DF2": 1.45}, {"member": "Al", "note": "Its own record lists doubts.", "r²SCAN+rVV10": 1.96, "PBEsol": 1.93, "rev-vdW-DF2": 1.66}, {"member": "Au", "r²SCAN+rVV10": 1.8, "PBEsol": 1.7, "rev-vdW-DF2": 1.55}, {"member": "Co", "note": "A reacted structure lies 2.0 eV lower in r²SCAN+rVV10. Its own record lists doubts.", "r²SCAN+rVV10": 2.33, "PBEsol": 2.11, "rev-vdW-DF2": 2.17}, {"member": "Cu", "note": "Its own record lists doubts.", "r²SCAN+rVV10": 2.03, "PBEsol": 1.94, "rev-vdW-DF2": 1.77}, {"member": "Fe", "note": "Its flat form's atoms differ in height by 1.1 Å, so that form isn't a level layer. A reacted structure lies 2.9 eV lower in r²SCAN+rVV10. Its own record lists doubts.", "r²SCAN+rVV10": 2.65, "PBEsol": 2.51, "rev-vdW-DF2": 2.47}, {"member": "Ir", "note": "Its own record lists doubts.", "r²SCAN+rVV10": 3.61, "PBEsol": 3.55, "rev-vdW-DF2": 3.48}, {"member": "Mo", "note": "Its flat form's atoms differ in height by 1.0 Å, so that form isn't a level layer. In rev-vdW-DF2 its lone adatom is another, from a wider search. Its own record lists doubts.", "r²SCAN+rVV10": 3.68, "PBEsol": 3.62, "rev-vdW-DF2": 3.5}, {"member": "Nb", "note": "Its own record lists doubts.", "r²SCAN+rVV10": 3.01, "PBEsol": 2.92, "rev-vdW-DF2": 2.91}, {"member": "Ni", "note": "Its own record lists doubts.", "r²SCAN+rVV10": 1.75, "PBEsol": 1.54, "rev-vdW-DF2": 1.6}, {"member": "Pt", "note": "Its own record lists doubts.", "r²SCAN+rVV10": 2.52, "PBEsol": 2.53, "rev-vdW-DF2": 2.35}, {"member": "Re", "note": "A reacted structure lies 0.5 eV lower in r²SCAN+rVV10. Its own record lists doubts.", "r²SCAN+rVV10": 4.38, "PBEsol": 4.26, "rev-vdW-DF2": 4.16}, {"member": "Rh", "r²SCAN+rVV10": 2.57, "PBEsol": 2.49, "rev-vdW-DF2": 2.56}, {"member": "Ru", "note": "Its own record lists doubts.", "r²SCAN+rVV10": 3.34, "PBEsol": 3.19, "rev-vdW-DF2": 3.25}, {"member": "Ta", "note": "A reacted structure lies 4.0 eV lower in r²SCAN+rVV10. Its own record lists doubts.", "r²SCAN+rVV10": 3.6, "PBEsol": 3.48, "rev-vdW-DF2": 3.47}, {"member": "Ti", "note": "A reacted structure lies 2.6 eV lower in r²SCAN+rVV10. Its own record lists doubts.", "r²SCAN+rVV10": 1.73, "PBEsol": 1.6, "rev-vdW-DF2": 1.63}, {"member": "W", "note": "Its flat form's atoms differ in height by 1.0 Å, so that form isn't a level layer. A reacted structure lies 1.5 eV lower in r²SCAN+rVV10. Its own record lists doubts.", "r²SCAN+rVV10": 4.68, "PBEsol": 4.49, "rev-vdW-DF2": 4.32}, {"member": "Zn", "note": "Its heaped form is an upright chain, and not a compact mound. Its own record lists doubts.", "r²SCAN+rVV10": 1.26, "PBEsol": 1.18, "rev-vdW-DF2": 0.84}], "agreement": {"margin": 0.04, "all methods": {"on_each_member's_sign": {"agree": 18, "disagree": 0}, "on_each_pair's_order": {"agree": 140, "disagree": 4, "too_close_to_tell": 9}}, "PBEsol against r²SCAN+rVV10": {"on_each_member's_sign": {"agree": 18, "disagree": 0}, "on_each_pair's_order": {"agree": 145, "disagree": 1, "too_close_to_tell": 7}, "mean_difference": -0.107, "mean_absolute_difference_as_percent_of_the_mean_size": 4.0, "mean_absolute_difference_in_changes_between_members_as_percent_of_their_mean_size": 6.0}, "rev-vdW-DF2 against r²SCAN+rVV10": {"on_each_member's_sign": {"agree": 18, "disagree": 0}, "on_each_pair's_order": {"agree": 144, "disagree": 3, "too_close_to_tell": 6}, "mean_difference": -0.192, "mean_absolute_difference_as_percent_of_the_mean_size": 7.1, "mean_absolute_difference_in_changes_between_members_as_percent_of_their_mean_size": 10.0}}}]}